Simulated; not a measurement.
{"subject": "Diffusion of Re along the Σ11 (113)[1-10] symmetric tilt boundary of Rh (fcc)", "series": ["Solutes and the host's own atoms diffusing along the Σ11 (113)[1-10] symmetric tilt boundary of Rh (fcc), in which the moving element changes", "Diffusion of Re along grain boundaries of Rh (fcc), in which the boundary changes", "Diffusion of Re along the Σ11 (113)[1-10] symmetric tilt boundary of metals, in which the host changes"], "method": "Plane-wave PAW r²SCAN, at a cutoff of 450 eV, with no spin–orbit coupling, zero-point energy, tunnelling or entropy. The periodic cell has 168 sites and one defect, 8.9 Å from its images. Its size is fixed, as are the atoms at its second boundary, 13.9 Å away. The perfect crystal's cell has 108 sites, and meshes that are about as dense. A learned potential proposed the defect's forms and the hops between them, some of several atoms at once, within about 4.5 Å of the boundary. An optimiser of ours then relaxed on r²SCAN's forces the forms that might be lowest, and the forms and saddles of the lowest routes, aiming at 0.03 eV/Å, on 5 k-points and with a Gaussian smearing of 0.25 eV. Those runs had no spin. It passed by those of the host's hops that the potential, corrected by the case's DFT results, put about 0.3 eV or more under their route's top. Hops in which atoms pass from site to site in a ring round the cell were left out. Each relaxed hop was traced from end to end, in steps that move no atom by more than about 1 Å, so a short one may have no points but its ends and its top. No frequencies were calculated. Each energy is a single point on 24 k-points, with a search for lower electronic states, extrapolated from a smearing of 0.15 eV. There the program solves a few k-points and interpolates to the rest, and the search's trials take a coarser mesh. The other methods are such single points on r²SCAN's deciding structures, on 24 k-points, scaled to their own volume of Rh: PBEsol (360 eV, lengths × 0.9943) and RPBE (360 eV, lengths × 1.0142). Lengths, charges and moments are r²SCAN's. A route is a chain of hops that carries Re on without end, at least partly along the named direction, and its migration barrier is its highest point over that defect's lowest form. A guest and its vacancy or extra atom travel together, within about half the cell's width, so routes on which they part are left out. Each activation energy counts from the lowest state in its own cell, so where the boundary binds the mover it can have a higher one than the crystal and still carry more. An activation energy adds the cost of forming that defect from the lowest state of Re in the same cell, with the host's atoms taken from or given to the perfect crystal.", "known_errors": "In random cases without a gap, a second search, twice as hard and on another potential, changed the easiest direction's value by 0.03 eV on average (2% of the mean value), and by over 0.1 eV in 4 of 32, and the other direction's by 0.02 eV on average (1% of the mean value), and by over 0.1 eV in 3 of 32. In tests, mostly of metals' grain boundaries, a new search in a cell of about twice the area changed the easiest direction's value by 0.15 eV on average (8% of the mean value), and by over 0.1 eV in 7 of 12, and the other direction's by 0.13 eV on average (6% of the mean value), and by over 0.1 eV in 3 of 11. One ordered boundary or interface at 0 K isn't a real one, which is more disordered and has many routes.", "lab_check": "This sort missed its lab check, of activation energies in metals. Differences between guests in one metal were off by 0.41 eV, or 148% of their measured size. Differences between metals' self-diffusion were off by 0.50 eV, or 54% of their measured size. Most guests' measurements are of the triple product, which includes segregation, and were compared with the route's top over the guest in the perfect crystal. The median of three of our higher-energy boundaries stood for a polycrystal. Each was taken in its easiest direction, though a real polycrystal needs the harder ones too.", "clean_boundary": {"method": "r²SCAN", "crystal": "fcc", "sigma": 11, "disorientation_deg": 50.48, "energy_J_m2": 0.515, "excess_volume_A": 0.12, "work_of_separation_J_m2": 4.86, "roomiest_hole_radius_A": 2.05, "roomiest_hole_radius_in_the_bulk_A": 1.9, "repeat_in_coincidence_cells": 1, "found_by": "A search of 3,020 trials on interatomic potentials, ranked by the learned PET-MAD, varied the grains' slide, the boundary's number of atoms and its repeat, at the crystal's composition. r²SCAN relaxed the lowest candidates, and this is the lowest of those that ended soundly, or the simplest that ties with it."}, "doubts": ["Some of these results are doubtful; see the notes after them."], "in_the_perfect_crystal": [{"defect": "Re on a site", "searched": {"PET-MAD": {"starts": 5, "forms": 1}, "r²SCAN": {"forms": 1}}, "forms": [{"form": "A", "Re": {"neighbours_A": {"Rh": [2.66, 2.66, 2.66, 2.66, 2.66, 2.66, 2.66, 2.66, 2.66, 2.66, 2.66, 2.66]}, "next_atom_beyond_those_A": 3.81, "Voronoi_volume_A3": 13.4, "from_the_nearest_Rh_site_A": 0.0, "Bader_charge_e": 0.66}, "over_the_lowest_form_eV": {"r²SCAN": 0.0}}], "lowest_form_over_the_lowest_state_of_Re_here_eV": {"r²SCAN": 0.0, "PBEsol": 0.0, "RPBE": 0.0}}, {"defect": "Re in place of Rh, with one Rh vacancy", "searched": {"PET-MAD": {"starts": 20, "forms": 6, "paths": 10}, "r²SCAN": {"forms": 5, "paths": 1}}, "forms": [{"form": "A", "Re": {"neighbours_A": {"Rh": [2.65, 2.65, 2.65, 2.65, 2.66, 2.67, 2.67, 2.68, 2.68, 2.68, 2.68, 2.7]}, "next_atom_beyond_those_A": 3.79, "Voronoi_volume_A3": 13.4, "from_the_nearest_Rh_site_A": 0.03, "Bader_charge_e": 0.67}, "emptiest_Rh_site_before_it_was_emptied": {"neighbours_A": {"Rh": [2.69, 2.69, 2.69, 2.69, 2.69, 2.69, 2.69, 2.69, 2.69, 2.69, 2.69, 2.69]}, "next_atom_beyond_those_A": 3.8, "Voronoi_volume_A3": 13.7}, "nearest_atom_to_that_site_now_A": 2.64, "Re_to_that_A": 5.34, "over_the_lowest_form_eV": {"r²SCAN": 0.0}}, {"form": "B", "Re": {"neighbours_A": {"Rh": [2.66, 2.66, 2.66, 2.66, 2.66, 2.66, 2.66, 2.67, 2.67, 2.67, 2.67, 2.67]}, "next_atom_beyond_those_A": 3.81, "Voronoi_volume_A3": 13.4, "from_the_nearest_Rh_site_A": 0.0, "Bader_charge_e": 0.66}, "emptiest_Rh_site_before_it_was_emptied": {"neighbours_A": {"Rh": [2.69, 2.69, 2.69, 2.69, 2.69, 2.69, 2.69, 2.69, 2.69, 2.69, 2.69, 2.69]}, "next_atom_beyond_those_A": 3.8, "Voronoi_volume_A3": 13.7}, "nearest_atom_to_that_site_now_A": 2.63, "Re_to_that_A": 7.11, "over_the_lowest_form_eV": {"r²SCAN": 0.03}}, {"form": "C", "Re": {"neighbours_A": {"Rh": [2.65, 2.65, 2.65, 2.65, 2.66, 2.66, 2.66, 2.66, 2.68, 2.68, 2.68, 2.68]}, "next_atom_beyond_those_A": 3.8, "Voronoi_volume_A3": 13.4, "from_the_nearest_Rh_site_A": 0.02, "Bader_charge_e": 0.64}, "emptiest_Rh_site_before_it_was_emptied": {"neighbours_A": {"Rh": [2.69, 2.69, 2.69, 2.69, 2.69, 2.69, 2.69, 2.69, 2.69, 2.69, 2.69, 2.69]}, "next_atom_beyond_those_A": 3.8, "Voronoi_volume_A3": 13.7}, "nearest_atom_to_that_site_now_A": 2.64, "Re_to_that_A": 3.78, "over_the_lowest_form_eV": {"r²SCAN": 0.07}}, {"form": "D", "Re": {"neighbours_A": {"Rh": [2.62, 2.62, 2.62, 2.62, 2.64, 2.66, 2.66, 2.67, 2.67, 2.67, 2.67]}, "next_atom_beyond_those_A": 3.77, "Voronoi_volume_A3": 14.1, "from_the_nearest_Rh_site_A": 0.01, "Bader_charge_e": 0.66}, "emptiest_Rh_site_before_it_was_emptied": {"neighbours_A": {"Rh": [2.69, 2.69, 2.69, 2.69, 2.69, 2.69, 2.69, 2.69, 2.69, 2.69, 2.69, 2.69]}, "next_atom_beyond_those_A": 3.8, "Voronoi_volume_A3": 13.7}, "nearest_atom_to_that_site_now_A": 2.61, "Re_to_that_A": 2.68, "over_the_lowest_form_eV": {"r²SCAN": 0.13}}], "lowest_form_over_the_lowest_state_of_Re_here_eV": {"r²SCAN": 1.76, "PBEsol": 1.99, "RPBE": 1.65}, "main_hops": [{"hop": 1, "between_forms": ["D", "D"], "atoms_that_move_A": [["Re", 2.67]], "Re_at_the_top": {"neighbours_A": {"Rh": [2.42, 2.42, 2.43, 2.43, 2.87, 2.87, 2.91, 2.91]}, "next_atom_beyond_those_A": 3.53, "Voronoi_volume_A3": 16.8, "Bader_charge_e": 0.69, "moment_muB": 0.84}, "top_over_its_two_ends_eV": {"r²SCAN": [2.55, 2.55]}, "top_over_the_lowest_form_eV": {"r²SCAN": 2.68}}], "lowest_route_in_any_direction": {"hops_in_a_repeat": 4, "repeat_A": 2.69, "highest_hop": 1, "migration_barrier_eV": {"r²SCAN": 2.68, "PBEsol": 2.84, "RPBE": 2.55}}}, {"defect": "Re as an interstitial, or on a site beside an interstitial Rh atom", "not_calculated": "The learned potential put this defect's forms, and any routes that it found, over 1 eV above another's."}], "at_the_boundary": [{"defect": "Re on a site", "searched": {"PET-MAD": {"starts": 20, "forms": 4}, "r²SCAN": {"forms": 4}}, "forms": [{"form": "A", "Re": {"height_A": 2.3, "neighbours_A": {"Rh": [2.61, 2.61, 2.62, 2.66, 2.66, 2.67, 2.67, 2.69, 2.69, 2.7, 2.7, 2.7]}, "next_atom_beyond_those_A": 3.78, "Voronoi_volume_A3": 13.4, "from_the_nearest_Rh_site_A": 0.03, "Bader_charge_e": 0.65}, "over_the_lowest_form_eV": {"r²SCAN": 0.0}}, {"form": "B", "Re": {"height_A": 1.28, "neighbours_A": {"Rh": [2.5, 2.6, 2.61, 2.61, 2.61, 2.62, 2.66, 2.66, 2.71, 2.74, 2.74]}, "next_atom_beyond_those_A": 3.71, "Voronoi_volume_A3": 13.6, "from_the_nearest_Rh_site_A": 0.02, "Bader_charge_e": 0.67}, "over_the_lowest_form_eV": {"r²SCAN": 0.03}}], "lowest_form_over_the_lowest_state_of_Re_here_eV": {"r²SCAN": 0.0, "PBEsol": 0.0, "RPBE": 0.0}}, {"defect": "Re in place of Rh, with one Rh vacancy", "searched": {"PET-MAD": {"starts": 103, "forms": 71, "paths": 111}, "r²SCAN": {"forms": 13, "paths": 3}}, "forms": [{"form": "A", "Re": {"height_A": 3.47, "neighbours_A": {"Rh": [2.62, 2.63, 2.64, 2.65, 2.65, 2.67, 2.68, 2.68, 2.68, 2.68, 2.69, 2.71]}, "next_atom_beyond_those_A": 3.78, "Voronoi_volume_A3": 13.4, "from_the_nearest_Rh_site_A": 0.04, "Bader_charge_e": 0.67}, "emptiest_Rh_site_before_it_was_emptied": {"height_A": 1.27, "neighbours_A": {"Rh": [2.53, 2.65, 2.65, 2.65, 2.65, 2.66, 2.69, 2.69, 2.74, 2.74, 2.74]}, "next_atom_beyond_those_A": 3.69, "Voronoi_volume_A3": 14.1}, "nearest_atom_to_that_site_now_A": 2.39, "Re_to_that_A": 5.32, "over_the_lowest_form_eV": {"r²SCAN": 0.0}}, {"form": "B", "Re": {"height_A": 2.29, "neighbours_A": {"Rh": [2.6, 2.61, 2.64, 2.64, 2.66, 2.67, 2.68, 2.68, 2.69, 2.69, 2.71, 2.72]}, "next_atom_beyond_those_A": 3.78, "Voronoi_volume_A3": 13.4, "from_the_nearest_Rh_site_A": 0.04, "Bader_charge_e": 0.64}, "emptiest_Rh_site_before_it_was_emptied": {"height_A": 1.27, "neighbours_A": {"Rh": [2.53, 2.65, 2.65, 2.65, 2.65, 2.66, 2.69, 2.69, 2.74, 2.74, 2.74]}, "next_atom_beyond_those_A": 3.69, "Voronoi_volume_A3": 14.1}, "nearest_atom_to_that_site_now_A": 2.4, "Re_to_that_A": 3.74, "over_the_lowest_form_eV": {"r²SCAN": 0.03}}, {"form": "C", "Re": {"height_A": 2.29, "neighbours_A": {"Rh": [2.61, 2.61, 2.62, 2.66, 2.67, 2.67, 2.68, 2.7, 2.7, 2.7, 2.7, 2.7]}, "next_atom_beyond_those_A": 3.79, "Voronoi_volume_A3": 13.4, "from_the_nearest_Rh_site_A": 0.03, "Bader_charge_e": 0.65}, "emptiest_Rh_site_before_it_was_emptied": {"height_A": 1.27, "neighbours_A": {"Rh": [2.53, 2.65, 2.65, 2.65, 2.65, 2.66, 2.69, 2.69, 2.74, 2.74, 2.74]}, "next_atom_beyond_those_A": 3.69, "Voronoi_volume_A3": 14.1}, "nearest_atom_to_that_site_now_A": 2.38, "Re_to_that_A": 5.08, "over_the_lowest_form_eV": {"r²SCAN": 0.06}}, {"form": "D", "Re": {"height_A": 1.29, "neighbours_A": {"Rh": [2.49, 2.56, 2.56, 2.6, 2.61, 2.62, 2.64, 2.71, 2.71, 2.76]}, "next_atom_beyond_those_A": 3.62, "Voronoi_volume_A3": 14.5, "from_the_nearest_Rh_site_A": 0.02, "Bader_charge_e": 0.68}, "emptiest_Rh_site_before_it_was_emptied": {"height_A": 1.27, "neighbours_A": {"Rh": [2.53, 2.65, 2.65, 2.65, 2.65, 2.66, 2.69, 2.69, 2.74, 2.74, 2.74]}, "next_atom_beyond_those_A": 3.69, "Voronoi_volume_A3": 14.1}, "nearest_atom_to_that_site_now_A": 2.4, "Re_to_that_A": 2.69, "over_the_lowest_form_eV": {"r²SCAN": 0.13}}, {"form": "E", "Re": {"height_A": 2.3, "neighbours_A": {"Rh": [2.63, 2.63, 2.63, 2.64, 2.65, 2.65, 2.65, 2.66, 2.66, 2.7, 2.7]}, "next_atom_beyond_those_A": 3.75, "Voronoi_volume_A3": 14.2, "from_the_nearest_Rh_site_A": 0.02, "Bader_charge_e": 0.65}, "emptiest_Rh_site_before_it_was_emptied": {"height_A": 1.27, "neighbours_A": {"Rh": [2.53, 2.65, 2.65, 2.65, 2.65, 2.66, 2.69, 2.69, 2.74, 2.74, 2.74]}, "next_atom_beyond_those_A": 3.69, "Voronoi_volume_A3": 14.1}, "nearest_atom_to_that_site_now_A": 2.41, "Re_to_that_A": 2.65, "over_the_lowest_form_eV": {"r²SCAN": 0.17}}, {"form": "F", "Re": {"height_A": 1.29, "neighbours_A": {"Rh": [2.5, 2.56, 2.56, 2.64, 2.64, 2.66, 2.66, 2.66, 2.69, 2.69]}, "next_atom_beyond_those_A": 3.7, "Voronoi_volume_A3": 14.4, "from_the_nearest_Rh_site_A": 0.02, "Bader_charge_e": 0.67}, "emptiest_Rh_site_before_it_was_emptied": {"height_A": 2.33, "neighbours_A": {"Rh": [2.65, 2.65, 2.66, 2.69, 2.69, 2.7, 2.7, 2.7, 2.71, 2.71, 2.72, 2.72]}, "next_atom_beyond_those_A": 3.78, "Voronoi_volume_A3": 13.8}, "nearest_atom_to_that_site_now_A": 2.58, "Re_to_that_A": 2.65, "over_the_lowest_form_eV": {"r²SCAN": 0.44}}], "lowest_form_over_the_lowest_state_of_Re_here_eV": {"r²SCAN": 1.51, "PBEsol": 1.71, "RPBE": 1.4}, "main_hops": [{"hop": 1, "between_forms": ["D", "D"], "atoms_that_move_A": [["Re", 2.69]], "Re_at_the_top": {"height_A": 0.99, "neighbours_A": {"Rh": [2.43, 2.44, 2.52, 2.53, 2.58, 2.58]}, "next_atom_beyond_those_A": 2.92, "Voronoi_volume_A3": 16.0, "Bader_charge_e": 0.68}, "top_over_its_two_ends_eV": {"r²SCAN": [1.19, 1.19]}, "top_over_the_lowest_form_eV": {"r²SCAN": 1.32}}, {"hop": 2, "between_forms": ["one that isn't listed", "one that isn't listed"], "atoms_that_move_A": [["Re", 2.61]], "Re_at_the_top": {"height_A": 1.49, "neighbours_A": {"Rh": [2.39, 2.4, 2.45, 2.53, 2.55, 2.63]}, "next_atom_beyond_those_A": 3.23, "Voronoi_volume_A3": 16.2, "Bader_charge_e": 0.7}, "top_over_the_lowest_form_eV": {"r²SCAN": 2.35}}, {"hop": 3, "between_forms": ["E", "F"], "atoms_that_move_A": [["Re", 2.63]], "Re_at_the_top": {"height_A": 1.69, "neighbours_A": {"Rh": [2.45, 2.45, 2.5, 2.5, 2.69, 2.84, 2.85, 2.88, 2.88]}, "next_atom_beyond_those_A": 3.37, "Voronoi_volume_A3": 16.0, "Bader_charge_e": 0.64}, "top_over_its_two_ends_eV": {"r²SCAN": [2.26, 1.99]}, "top_over_the_lowest_form_eV": {"r²SCAN": 2.43}}], "lowest_route_along_[1-10]": {"hops_in_a_repeat": 5, "repeat_A": {"[1-10]": 2.69, "[33-2]": 0.0}, "highest_hop": 1, "migration_barrier_eV": {"r²SCAN": 1.32, "PBEsol": 1.34, "RPBE": 1.24}}, "lowest_route_along_[33-2]": {"hops_in_a_repeat": 8, "repeat_A": {"[1-10]": 1.34, "[33-2]": 4.46}, "highest_hop": 3, "migration_barrier_eV": {"r²SCAN": 2.43, "PBEsol": 2.47, "RPBE": 2.25}}}, {"defect": "Re as an interstitial, or on a site beside an interstitial Rh atom", "not_calculated": "The learned potential put this defect's forms, and any routes that it found, over 1 eV above another's."}], "result": {"in the perfect crystal": {"carried_in_r²SCAN_by": "Re in place of Rh, with one Rh vacancy", "activation_energy_eV": {"r²SCAN": 4.43, "PBEsol": 4.83, "RPBE": 4.2}}, "along [1-10]": {"carried_in_r²SCAN_by": "Re in place of Rh, with one Rh vacancy", "activation_energy_eV": {"r²SCAN": 2.83, "PBEsol": 3.05, "RPBE": 2.64}}, "along [33-2]": {"carried_in_r²SCAN_by": "Re in place of Rh, with one Rh vacancy", "activation_energy_eV": {"r²SCAN": 3.94, "PBEsol": 4.19, "RPBE": 3.65}}, "segregation_energy_eV_negative_if_bound": {"r²SCAN": -0.02, "PBEsol": -0.02, "RPBE": -0.01}, "easiest_top_over_the_lowest_state_in_the_perfect_crystal_eV": {"r²SCAN": 2.81, "PBEsol": 3.03, "RPBE": 2.63}, "easiest_direction_less_the_perfect_crystal_eV": {"r²SCAN": -1.61, "PBEsol": -1.78, "RPBE": -1.56}, "agreement": "The methods agree on the sign. In r²SCAN, PBEsol and RPBE the activation energy is lower along the boundary. They span 0.22 eV, or 12% of the largest.", "with_the_segregation_energy_counted": {"about": "That difference plus the segregation energy is the change in the activation energy of the flux of Re, while it's dilute and in equilibrium with the perfect crystal. A strongly bound one soon fills its sites, and then gains less.", "easiest_direction_less_the_perfect_crystal_eV": {"r²SCAN": -1.62, "PBEsol": -1.8, "RPBE": -1.57}, "agreement": "The methods agree on the sign. In r²SCAN, PBEsol and RPBE that flux has a lower activation energy along the boundary. They span 0.23 eV, or 13% of the largest."}, "log10_rates": {"about": "The common logarithm of (kT/h) exp(−E/kT), per second, with that activation energy as E. The prefactor is assumed, and entropies and correlation are left out, so it may be off by a few powers of ten.", "at_100_C": {"easiest direction": {"r²SCAN": -25.3, "PBEsol": -28.3, "RPBE": -22.8, "spread": 5.5}, "perfect crystal": {"r²SCAN": -46.9, "PBEsol": -52.3, "RPBE": -43.8, "spread": 8.5}}, "at_400_C": {"easiest direction": {"r²SCAN": -8.0, "PBEsol": -9.7, "RPBE": -6.6, "spread": 3.1}, "perfect crystal": {"r²SCAN": -20.0, "PBEsol": -23.0, "RPBE": -18.3, "spread": 4.7}}}}, "structures": {"of": "Re in place of Rh, with one Rh vacancy, at the boundary, relaxed in r²SCAN", "cell_A": [[9.4061, 4.4566, 0.0], [0.0, 8.9132, 0.0], [0.0, 0.0, 27.7499]], "boundary_at_z_A": 13.87, "symbols": "Rh Rh Rh Rh Rh Rh Rh Rh Rh Rh Rh Rh Rh Rh Rh Rh Rh Rh Rh Rh Rh Rh Rh Rh Rh Rh Rh Rh Rh Rh Rh Rh Rh Rh Rh Rh Rh Rh Rh Rh Rh Rh Rh Rh Rh Rh Rh Rh Rh Rh Rh Rh Rh Rh Rh Rh Rh Rh Rh Rh Rh Rh Rh Rh Rh Rh Rh Rh Rh Rh Rh Rh Rh Rh Rh Rh Rh Rh Rh Rh Rh Rh Rh Rh Rh Rh Rh Rh Rh Rh Rh Rh Rh Rh Rh Rh Rh Rh Rh Rh Rh Rh Rh Rh Rh Rh Rh Rh Rh Rh Rh Rh Rh Rh Rh Rh Rh Rh Rh Rh Rh Rh Rh Rh Rh Rh Rh Rh Rh Rh Rh Rh Rh Rh Rh Rh Rh Rh Rh Rh Rh Rh Rh Rh Rh Rh Rh Rh Rh Rh Rh Rh Rh Rh Rh Rh Rh Rh Rh Rh Rh Rh Rh Rh Rh Rh Re", "lowest_form_A": [[1.34, 3.24, 0.0], [2.69, 1.21, 1.27], [2.69, 1.21, 26.48], [2.69, 7.7, 0.0], [4.03, 5.67, 1.27], [4.03, 5.67, 26.48], [4.03, 12.15, 0.0], [5.38, 10.12, 1.27], [5.38, 10.12, 26.48], [5.38, 7.7, 0.0], [6.72, 5.67, 1.27], [6.72, 5.67, 26.48], [6.72, 12.15, 0.0], [8.06, 10.12, 1.27], [8.06, 10.12, 26.48], [8.06, 7.7, 0.0], [9.41, 5.67, 1.27], [9.41, 5.67, 26.48], [9.41, 12.15, 0.0], [10.75, 10.12, 1.27], [10.75, 10.12, 26.48], [2.68, 3.65, 2.33], [1.34, 1.63, 3.51], [1.34, 4.05, 4.66], [2.68, 2.03, 5.8], [1.34, 0.01, 6.95], [1.36, 2.44, 8.12], [2.69, 0.43, 9.26], [1.36, 0.84, 11.55], [1.32, 3.26, 12.6], [2.69, 1.21, 13.87], [1.35, 3.25, 15.14], [1.34, 0.81, 16.19], [2.68, 2.83, 17.39], [2.69, 0.4, 18.51], [1.34, 2.43, 19.66], [1.34, 0.0, 20.8], [2.68, 2.02, 21.95], [1.34, 4.05, 23.09], [1.34, 1.63, 24.24], [2.68, 3.65, 25.42], [4.03, 8.11, 2.33], [2.69, 6.08, 3.51], [2.69, 8.51, 4.66], [4.03, 6.48, 5.8], [2.69, 4.46, 6.93], [2.69, 6.87, 8.09], [4.02, 4.85, 9.25], [4.04, 7.3, 10.4], [2.7, 5.27, 11.54], [2.72, 7.72, 12.62], [4.03, 5.69, 13.86], [2.69, 7.7, 15.13], [2.69, 5.26, 16.19], [4.04, 7.29, 17.35], [4.03, 4.86, 18.51], [2.7, 6.89, 19.64], [2.69, 4.46, 20.8], [4.03, 6.48, 21.95], [2.68, 8.51, 23.1], [2.69, 6.08, 24.24], [4.03, 8.1, 25.42], [5.37, 12.56, 2.33], [4.03, 10.54, 3.51], [4.03, 12.96, 4.65], [5.38, 10.94, 5.78], [4.03, 8.92, 6.95], [4.02, 11.35, 8.11], [5.38, 9.33, 9.26], [5.35, 11.76, 10.38], [4.04, 9.72, 11.56], [4.04, 12.18, 12.6], [5.37, 10.14, 13.87], [4.02, 12.16, 15.14], [4.04, 9.72, 16.18], [5.37, 11.74, 17.37], [5.37, 9.32, 18.51], [4.03, 11.35, 19.66], [4.03, 8.92, 20.8], [5.37, 10.94, 21.95], [4.03, 12.97, 23.1], [4.03, 10.54, 24.24], [5.37, 12.56, 25.42], [6.72, 8.11, 2.33], [5.37, 6.08, 3.51], [5.37, 8.51, 4.65], [6.72, 6.48, 5.8], [5.37, 4.46, 6.95], [5.38, 6.91, 8.1], [6.71, 4.88, 9.24], [6.67, 7.3, 10.41], [5.38, 5.32, 11.58], [6.71, 5.7, 13.86], [5.37, 7.72, 15.0], [5.37, 5.28, 16.16], [6.7, 7.29, 17.35], [6.71, 4.86, 18.5], [5.37, 6.89, 19.65], [5.37, 4.46, 20.8], [6.72, 6.48, 21.95], [5.37, 8.51, 23.1], [5.37, 6.08, 24.24], [6.72, 8.1, 25.42], [8.06, 12.56, 2.33], [6.72, 10.54, 3.51], [6.72, 12.96, 4.65], [8.06, 10.94, 5.8], [6.72, 8.92, 6.95], [6.72, 11.35, 8.09], [8.06, 9.32, 9.24], [8.08, 11.74, 10.38], [6.7, 9.71, 11.56], [6.72, 12.17, 12.61], [8.05, 10.12, 13.86], [6.72, 12.16, 15.13], [6.71, 9.72, 16.18], [8.06, 11.74, 17.38], [8.06, 9.32, 18.51], [6.72, 11.35, 19.66], [6.72, 8.92, 20.8], [8.06, 10.94, 21.95], [6.72, 12.97, 23.1], [6.72, 10.54, 24.24], [8.06, 12.56, 25.42], [9.41, 8.11, 2.33], [8.06, 6.08, 3.51], [8.06, 8.51, 4.65], [9.39, 6.48, 5.8], [8.06, 4.46, 6.94], [8.06, 6.9, 8.1], [9.39, 4.86, 9.24], [9.42, 7.29, 10.37], [8.05, 5.28, 11.55], [8.02, 7.7, 12.6], [9.4, 5.67, 13.87], [8.06, 7.7, 15.12], [8.06, 5.27, 16.19], [9.4, 7.29, 17.37], [9.4, 4.86, 18.51], [8.05, 6.89, 19.64], [8.06, 4.46, 20.8], [9.4, 6.48, 21.95], [8.06, 8.51, 23.1], [8.06, 6.08, 24.24], [9.4, 8.1, 25.42], [10.75, 12.56, 2.33], [9.41, 10.54, 3.51], [9.41, 12.97, 4.65], [10.75, 10.94, 5.81], [9.41, 8.92, 6.95], [9.4, 11.36, 8.09], [10.77, 9.3, 9.26], [10.77, 11.75, 10.38], [9.4, 9.73, 11.55], [9.41, 12.15, 12.61], [10.75, 10.13, 13.87], [9.4, 12.16, 15.14], [9.4, 9.72, 16.19], [10.75, 11.74, 17.37], [10.75, 9.32, 18.51], [9.41, 11.34, 19.66], [9.4, 8.91, 20.8], [10.75, 10.94, 21.95], [9.4, 12.97, 23.1], [9.4, 10.54, 24.24], [10.75, 12.56, 25.42], [2.7, 2.82, 10.4]], "top_of_the_easiest_route_A": [[1.34, 3.24, 0.0], [2.69, 1.21, 1.27], [2.69, 1.21, 26.48], [2.69, 7.7, 0.0], [4.03, 5.67, 1.27], [4.03, 5.67, 26.48], [4.03, 12.15, 0.0], [5.38, 10.12, 1.27], [5.38, 10.12, 26.48], [5.38, 7.7, 0.0], [6.72, 5.67, 1.27], [6.72, 5.67, 26.48], [6.72, 12.15, 0.0], [8.06, 10.12, 1.27], [8.06, 10.12, 26.48], [8.06, 7.7, 0.0], [9.41, 5.67, 1.27], [9.41, 5.67, 26.48], [9.41, 12.15, 0.0], [10.75, 10.12, 1.27], [10.75, 10.12, 26.48], [2.69, 3.66, 2.33], [1.35, 1.64, 3.51], [1.35, 4.07, 4.65], [2.7, 2.05, 5.79], [1.36, 0.03, 6.95], [1.36, 2.46, 8.1], [2.7, 0.47, 9.25], [2.72, 2.91, 10.44], [1.37, 0.96, 11.63], [2.71, 1.13, 13.91], [1.27, 3.2, 15.06], [1.32, 0.77, 16.2], [2.66, 2.8, 17.34], [2.67, 0.37, 18.5], [1.33, 2.41, 19.64], [1.33, -0.02, 20.8], [2.68, 2.01, 21.95], [1.33, 4.04, 23.1], [1.34, 1.62, 24.24], [2.68, 3.64, 25.42], [4.03, 8.11, 2.33], [2.69, 6.1, 3.51], [2.7, 8.52, 4.65], [4.04, 6.5, 5.8], [2.7, 4.48, 6.94], [2.7, 6.92, 8.09], [4.07, 4.91, 9.23], [4.06, 7.37, 10.36], [2.73, 5.35, 11.44], [2.7, 7.75, 12.6], [4.01, 5.64, 13.82], [2.65, 7.62, 15.14], [2.67, 5.2, 16.19], [4.0, 7.25, 17.36], [4.01, 4.83, 18.5], [2.67, 6.86, 19.66], [2.67, 4.43, 20.8], [4.02, 6.46, 21.95], [2.68, 8.49, 23.1], [2.68, 6.07, 24.24], [4.03, 8.1, 25.42], [5.38, 12.57, 2.33], [4.04, 10.55, 3.51], [4.04, 12.98, 4.65], [5.38, 10.96, 5.79], [4.04, 8.94, 6.95], [4.05, 11.38, 8.09], [5.39, 9.37, 9.24], [5.38, 11.78, 10.39], [4.04, 9.81, 11.58], [5.4, 10.11, 13.87], [3.99, 12.13, 14.87], [4.01, 9.7, 16.18], [5.34, 11.72, 17.35], [5.35, 9.29, 18.5], [4.01, 11.32, 19.64], [4.02, 8.89, 20.8], [5.36, 10.92, 21.95], [4.02, 12.95, 23.1], [4.03, 10.53, 24.24], [5.37, 12.56, 25.42], [6.72, 8.11, 2.33], [5.38, 6.1, 3.51], [5.38, 8.52, 4.65], [6.74, 6.5, 5.8], [5.39, 4.48, 6.94], [5.4, 6.92, 8.08], [6.75, 4.88, 9.24], [6.74, 7.31, 10.37], [5.39, 5.28, 11.54], [5.39, 7.73, 12.61], [6.7, 5.65, 13.86], [5.35, 7.67, 15.13], [5.33, 5.22, 16.16], [6.69, 7.25, 17.37], [6.69, 4.83, 18.51], [5.35, 6.86, 19.66], [5.36, 4.43, 20.8], [6.71, 6.46, 21.95], [5.36, 8.49, 23.1], [5.37, 6.07, 24.24], [6.71, 8.1, 25.42], [8.06, 12.57, 2.33], [6.72, 10.55, 3.51], [6.73, 12.98, 4.65], [8.07, 10.96, 5.8], [6.73, 8.94, 6.94], [6.73, 11.37, 8.09], [8.07, 9.34, 9.24], [8.08, 11.76, 10.38], [6.72, 9.76, 11.55], [6.71, 12.18, 12.6], [8.07, 10.11, 13.86], [6.69, 12.13, 15.12], [6.69, 9.7, 16.19], [8.03, 11.71, 17.37], [8.04, 9.29, 18.51], [6.7, 11.32, 19.66], [6.7, 8.89, 20.81], [8.04, 10.92, 21.95], [6.71, 12.95, 23.1], [6.71, 10.53, 24.24], [8.06, 12.56, 25.42], [9.41, 8.11, 2.33], [8.07, 6.1, 3.51], [8.07, 8.52, 4.65], [9.42, 6.51, 5.8], [8.08, 4.48, 6.94], [8.08, 6.92, 8.09], [9.43, 4.9, 9.25], [9.44, 7.32, 10.39], [8.09, 5.29, 11.55], [8.09, 7.71, 12.61], [9.37, 5.65, 13.88], [8.04, 7.67, 15.14], [8.03, 5.24, 16.2], [9.37, 7.25, 17.4], [9.38, 4.83, 18.51], [8.04, 6.86, 19.67], [8.04, 4.43, 20.8], [9.4, 6.46, 21.95], [8.05, 8.49, 23.1], [8.06, 6.07, 24.24], [9.4, 8.1, 25.42], [10.75, 12.57, 2.33], [9.41, 10.55, 3.51], [9.42, 12.98, 4.65], [10.76, 10.96, 5.8], [9.42, 8.94, 6.94], [9.42, 11.38, 8.09], [10.75, 9.36, 9.23], [10.77, 11.8, 10.38], [9.44, 9.7, 11.56], [9.43, 12.18, 12.62], [10.75, 10.05, 13.83], [9.38, 12.14, 15.14], [9.38, 9.69, 16.19], [10.73, 11.7, 17.37], [10.73, 9.29, 18.5], [9.38, 11.32, 19.66], [9.39, 8.89, 20.8], [10.74, 10.92, 21.95], [9.4, 12.95, 23.1], [9.4, 10.53, 24.24], [10.74, 12.56, 25.42], [2.36, 3.42, 12.88]]}, "notes_on_the_results": {"doubts": ["For Re in place of Rh, with one Rh vacancy, in the perfect crystal: the final single point at its highest point in any direction is magnetic, which lowers it by 0.09 eV in r²SCAN, and it wasn't relaxed in that state."]}, "run_times": ["search for forms and paths on the learned potential PET-MAD, 12 runs (107 to 168 atoms): 2 to 2,133 s each on 8 vCPUs (AMD EPYC, Intel Xeon).", "search for forms and paths on the learned potential PET-MAD, 2 runs (167 to 169 atoms): 942 to 7,623 s each on 16 vCPUs (AMD EPYC).", "force constants on the learned potential PET-MAD, from which DFT's optimiser starts, 8 runs (167 to 168 atoms): 63 to 276 s each on 8 vCPUs (AMD EPYC, Intel Xeon).", "r²SCAN relaxations of forms, paths and saddles in the DFT code, 8 runs (167 to 168 atoms): 16 to 105 s each on one H100.", "r²SCAN single point, with a search for lower electronic states, in the DFT code, 17 runs (107 to 168 atoms): 35 to 106 s each on one H100.", "PBEsol stresses of the perfect crystal, for its lattice, in the DFT code (1 atoms): 6 s on 16 vCPUs (AMD EPYC).", "PBEsol single point, with a search for lower electronic states, in the DFT code, 7 runs (167 to 168 atoms): 29 to 47 s each on one H100.", "RPBE stresses of the perfect crystal, for its lattice, in the DFT code (1 atoms): 5 s on 16 vCPUs (AMD EPYC).", "RPBE single point, with a search for lower electronic states, in the DFT code, 6 runs (167 to 168 atoms): 33 to 42 s each on one H100.", "r²SCAN single point, with a search for lower electronic states, in the DFT code, 2 runs (108 to 168 atoms): 39 to 84 s each on one H200.", "RPBE single point, with a search for lower electronic states, in the DFT code (168 atoms): 39 s on one H200.", "r²SCAN relaxations of forms, paths and saddles in the DFT code, 6 runs (107 to 108 atoms): 239 to 675 s each on 8 vCPUs (AMD EPYC 9755, Intel Xeon 6975P-C).", "PBEsol single point, with a search for lower electronic states, in the DFT code, 5 runs (107 to 108 atoms): 139 to 515 s each on 8 vCPUs (AMD EPYC, AMD EPYC 9755).", "RPBE single point, with a search for lower electronic states, in the DFT code, 5 runs (107 to 108 atoms): 259 to 750 s each on 8 vCPUs (AMD EPYC, AMD EPYC 9755)."]}